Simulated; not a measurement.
{"series": "O replaced by 2 X (0.8 per nm², or 1/6 for each (1×1) cell of the unreconstructed face), on bare rutile SnO₂(110)", "what_changes": "the halogen X", "about": "These values are gathered from the members' own records, and the series may have further members that aren't given here. A pair of members is compared in the methods that have both. The methods disagree on it if two put it in opposite orders, each by more than any stated margin, and it's otherwise too close to tell if one is within that margin. Signs are counted likewise. A percentage is null where the mean size is within the margin. Agreement between methods doesn't show that they're right.", "quantities": [{"quantity": "the mean energy of O(surface) + 2 HX(g) → 2 X(surface) + H₂O(g), in eV", "methods_and_checks": ["r²SCAN+rVV10, on the lowest structures that a search on learned potentials and DFT's relaxations found. A mean or a change counts from the starting surface. RPBE, rev-vdW-DF2 and HSE06 are single points on the r²SCAN+rVV10 structures and lattice, and of those only rev-vdW-DF2 has dispersion. The cell keeps the untreated lattice, so a modified layer can be strained. Energies have no zero-point, thermal or spin–orbit terms, and none is a barrier. These values haven't been checked against measurements."], "members": [{"member": "F", "note": "The added atoms lie on the surface, and break none of its back bonds.", "r²SCAN+rVV10": -2.18, "RPBE": -1.51, "rev-vdW-DF2": -1.79, "HSE06": -1.9}, {"member": "Cl", "note": "The added atoms lie on the surface, and break none of its back bonds.", "r²SCAN+rVV10": -2.33, "RPBE": -1.35, "rev-vdW-DF2": -1.99, "HSE06": -2.02}, {"member": "Br", "note": "The added atoms lie on the surface, and break none of its back bonds.", "r²SCAN+rVV10": -2.54, "RPBE": -1.53, "rev-vdW-DF2": -2.22, "HSE06": -2.19}], "agreement": {"margin": 0.03, "all methods": {"on_each_member's_sign": {"agree": 3, "disagree": 0}, "on_each_pair's_order": {"agree": 1, "disagree": 1, "too_close_to_tell": 1}}, "RPBE against r²SCAN+rVV10": {"on_each_member's_sign": {"agree": 3, "disagree": 0}, "on_each_pair's_order": {"agree": 1, "disagree": 1, "too_close_to_tell": 1}, "mean_difference": 0.887, "mean_absolute_difference_as_percent_of_the_mean_size": 37.7, "mean_absolute_difference_in_changes_between_members_as_percent_of_their_mean_size": 94.4}, "rev-vdW-DF2 against r²SCAN+rVV10": {"on_each_member's_sign": {"agree": 3, "disagree": 0}, "on_each_pair's_order": {"agree": 3, "disagree": 0}, "mean_difference": 0.35, "mean_absolute_difference_as_percent_of_the_mean_size": 14.9, "mean_absolute_difference_in_changes_between_members_as_percent_of_their_mean_size": 19.4}, "HSE06 against r²SCAN+rVV10": {"on_each_member's_sign": {"agree": 3, "disagree": 0}, "on_each_pair's_order": {"agree": 3, "disagree": 0}, "mean_difference": 0.313, "mean_absolute_difference_as_percent_of_the_mean_size": 13.3, "mean_absolute_difference_in_changes_between_members_as_percent_of_their_mean_size": 19.4}}}, {"quantity": "the rise of the vacuum level over the slab's inside, in eV", "methods_and_checks": ["r²SCAN+rVV10, on the lowest structures that a search on learned potentials and DFT's relaxations found. A mean or a change counts from the starting surface. RPBE, rev-vdW-DF2 and HSE06 are single points on the r²SCAN+rVV10 structures and lattice, and of those only rev-vdW-DF2 has dispersion. The cell keeps the untreated lattice, so a modified layer can be strained. Energies have no zero-point, thermal or spin–orbit terms, and none is a barrier. These values haven't been checked against measurements."], "members": [{"member": "F", "r²SCAN+rVV10": 0.29, "RPBE": 0.3, "rev-vdW-DF2": 0.3, "HSE06": 0.3}, {"member": "Cl", "r²SCAN+rVV10": 0.18, "RPBE": 0.2, "rev-vdW-DF2": 0.16, "HSE06": 0.17}, {"member": "Br", "r²SCAN+rVV10": 0.07, "RPBE": 0.09, "rev-vdW-DF2": 0.04, "HSE06": 0.06}], "agreement": {"margin": 0.03, "all methods": {"on_each_member's_sign": {"agree": 3, "disagree": 0}, "on_each_pair's_order": {"agree": 3, "disagree": 0}}, "RPBE against r²SCAN+rVV10": {"on_each_member's_sign": {"agree": 3, "disagree": 0}, "on_each_pair's_order": {"agree": 3, "disagree": 0}, "mean_difference": 0.0167, "mean_absolute_difference_as_percent_of_the_mean_size": 9.3, "mean_absolute_difference_in_changes_between_members_as_percent_of_their_mean_size": 4.5}, "rev-vdW-DF2 against r²SCAN+rVV10": {"on_each_member's_sign": {"agree": 3, "disagree": 0}, "on_each_pair's_order": {"agree": 3, "disagree": 0}, "mean_difference": -0.0133, "mean_absolute_difference_as_percent_of_the_mean_size": 11.1, "mean_absolute_difference_in_changes_between_members_as_percent_of_their_mean_size": 18.2}, "HSE06 against r²SCAN+rVV10": {"on_each_member's_sign": {"agree": 3, "disagree": 0}, "on_each_pair's_order": {"agree": 3, "disagree": 0}, "mean_difference": -0.00333, "mean_absolute_difference_as_percent_of_the_mean_size": 5.6, "mean_absolute_difference_in_changes_between_members_as_percent_of_their_mean_size": 9.1}}}]}